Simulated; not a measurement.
{"film": "amorphous In–Zn oxide (In:Zn = 1:2)", "defect": "an added N₂ molecule", "series": "N₂ molecules in amorphous In–Zn oxide (In:Zn = 1:2), from site to site", "method": "Plane-wave PAW DFT in our DFT code, at the one k-point (¼, ¼, ¼) and at the film's own fixed lattice. r²SCAN found the structures, with the middle of a smooth cutoff at 330 eV in the searches and then at 540 eV. HSE06, DD-PBE0 and HISS are single points at those structures, at 510 eV. DD-PBE0 has 1/ε∞ = 0.249 of exact exchange, by the film's calculated ε∞, and HISS is a double range-separated hybrid. An even number of electrons was relaxed without spin, and then tested for a lower magnetic state in r²SCAN, but not in the hybrids. \"HSE06, relaxed\" is no single point, but has each structure converged again in HSE06. At each charge DFT relaxed starting structures about the site. Where a first round of those gave a form of the wanted sort, with an even number of electrons, a learned potential proposed more. The lowest form of that sort was taken, which needn't be the lowest in the cell. Where hops were searched, it then settled, step by step, into any lower minimum that it reaches with its charge kept, either over less than 0.2 eV or, if that minimum is no hop away, by a way no higher than its lowest hop. The film wasn't annealed about it. Only whole, neutral N₂ was searched. The first starts lay within about 3.5 Å of the chosen O, and were followed wherever they relaxed to. No dispersion correction was added, which would lower a molecule's energy in the film. Its turning and rattling are treated as harmonic vibrations, which is crude in a wide void. A formation energy counts from the free molecule at rest. The edges are from a 2×2×2 mesh through Γ. Electrons that spread over more than a quarter of the atoms are the band's, and give no value. Atoms' charges and spins, lengths and harmonic wavenumbers are r²SCAN's, the last with all but the defect's own atoms held. A free energy adds the ideal gases, those atoms' modes and an O₂'s spin states, less the chosen O's three modes for each O of the film that those atoms include or replace, and no other change in the film's vibrations or edges. To see whether the glass itself had relaxed, each of r²SCAN's forms was undone and relaxed, which can miss a gain. A form one hop away wasn't, and may include one. It's the end of a hop that was recorded, and others may end lower. In, Ga and Zn count as bonded to O, F or N within 2.65, 2.35 and 2.5 Å, and to Cl within 0.35 more. Two anions are bonded within 2.1 Å, or 2.3 with Cl. A metal's count of O leaves out an added O₂. Its bond to O is broken or made if it passes that length by 0.15 Å on both sides. Coordinates are in Å from the middle of the defect's anions, or from the O that has most of a lone hole, as are a form's distances to the chosen site and to other forms. The film's change leaves out any atom that is added or taken out, with its bonds.", "film's_making": "The film is modelled by 7 cubic, periodic and stoichiometric cells of 156 atoms, with no surface and no hydrogen of their own. A learned potential cooled each from a melt, at 10 K/ps from 1,900 to 700 K, at no pressure. 1 more of this film's cells was dropped for beginning to crystallise. r²SCAN relaxed the cells to zero pressure, though a cube keeps a shear stress of about 1 GPa, and aged them: it put a vacancy (neutral, and +2) or a proton at each O, or a hydride beside each metal atom, relaxed, undid that and relaxed again, and kept any form that was over 0.04 eV lower with no O–O or metal–metal bond. A wider search can still find lower ones. A sputtered or ALD film isn't made so, and its structure may differ.", "known_errors": "At 30 sites of ten such defects in three compositions, r²SCAN's search was repeated with up to twice the starts and other random shakes. Of their 55 forms, 51 kept their energy within 0.05 eV. The other four differed by 0.3 to 0.5 eV (20 to 35% of r²SCAN's mean gap), two each way, so a search can miss a lower form. In cells four times as large, relaxed again in r²SCAN at the lower cutoff and with no new search, 55 formation energies moved by 0.13 eV, and 39 levels by 0.12 (root mean squares; both about 9% of that gap). Those of charged added O, of two holes and of two trapped electrons moved by up to 0.5. At the same structures, 16 r²SCAN levels differed in VASP by 0.04 eV, and 47 formation energies by 0.08 (root mean squares; 3 and 6% of that gap).", "lab_check": "No energy or level of this defect in an amorphous film was compared with a measurement, so those and their trends with composition are unchecked.", "cell": {"atoms": "In24 Zn48 O84", "side_Å": 12.48, "film's_density_g/cm³": 6.17}, "site": "cell 4, site 121, an O that was chosen beside its cell's widest void", "cell's_gap_eV": {"r²SCAN": 0.91, "HSE06": 2.02, "DD-PBE0": 2.7, "HISS": 2.91, "HSE06, relaxed": 2.09}, "charges": [{"charge": "0", "starting_structures": "27", "it_is": "an N₂ molecule", "bonds": ["N–N at 1.096 Å"], "its_anions": [{"atom": "N", "its_metals_(and_how_many_O_each_has)": "none", "Bader_charge_e": -0.06}, {"atom": "N", "its_metals_(and_how_many_O_each_has)": "none", "Bader_charge_e": -0.04}], "from_the_chosen_site_Å": 2.31, "film's_change": {"furthest_move": "Zn by 0.56 Å", "move_over_0.5_Å": "1 Zn", "bonds_made": "1 Zn–O"}, "atoms_within_3.5_Å_xyz": "N -0.14 0.26 -0.46; N 0.14 -0.26 0.46; O -2.31 0.60 0.85; O 1.24 -2.33 -0.40; O 2.62 0.41 -0.42; O 0.54 2.23 1.41; Zn -1.32 2.35 0.70; Zn -2.61 -0.87 -0.47; Zn 2.61 -1.25 0.59; Zn 1.82 1.04 -2.10; Zn -0.27 -2.85 0.79; O 0.83 -0.26 -3.07; O -2.00 -2.66 -0.02; O 1.26 2.77 -1.40; In 2.38 2.34 0.42; O -2.44 -0.39 -2.32", "its_own_atoms'_wavenumbers_cm⁻¹": [2358, 286, 262, 206, 167, 72], "formation_energy_eV": {"r²SCAN": 1.18, "HSE06": 1.61, "DD-PBE0": 1.59, "HISS": 1.48, "HSE06, relaxed": 1.62}, "to_add_for_a_free_energy_eV": {"against": "1 bar of N₂", "100 °C": 0.59}}], "note_on_the_runs": "A run of rough relaxations has up to four, with the time of all and the steps of the longest.", "run_times": ["rough r²SCAN relaxations of a search, in our DFT code, 8 runs (156 to 158 atoms): 253 to 1,660 s each on 4 vCPUs (AMD EPYC, Intel Xeon).", "relaxations with a learned potential, and not DFT (158 atoms): 7 s on one shared H100.", "r²SCAN relaxation and single point, in our DFT code (158 atoms): 302 s on 8 vCPUs (Intel Xeon).", "single points in HSE06, DD-PBE0, HISS, with the search for lower states, in our DFT code (158 atoms): 46 s on one H100.", "HSE06 relaxation and single point, in our DFT code (158 atoms): 22 s on one H100.", "r²SCAN force constants by finite differences, in our DFT code, 2 runs (156 to 158 atoms): 183 to 298 s each on 8 vCPUs (AMD EPYC, Intel Xeon).", "the molecule N₂ in each method, with its modes, in our DFT code (2 atoms): 270 s on 8 vCPUs (AMD EPYC).", "rough r²SCAN relaxations of a search, in our DFT code (156 atoms): 7 s on one H200.", "r²SCAN relaxation and single point, in our DFT code (156 atoms): 18 s on one H200.", "single points in HSE06, DD-PBE0, HISS, with the search for lower states, in our DFT code (156 atoms): 35 s on one H200.", "HSE06 relaxation and single point, in our DFT code (156 atoms): 27 s on one H200.", "single points in r²SCAN, HSE06, DD-PBE0, HISS, with the search for lower states, in our DFT code (156 atoms): 111 s on one H200.", "single points in HSE06, with the search for lower states, in our DFT code (156 atoms): 34 s on one H200."]}